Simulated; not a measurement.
{"formula": "Cs2SnS4", "space_group": "C2/m", "property": "effective masses", "method": {"name": "r²SCAN+rVV10 without spin–orbit coupling or phonons, as the bare bands' conductivity masses, averaged over each edge's carriers at 300 K", "program": "The DFT code and BoltzTraP2 26.3.1", "known_error": "In our tests against HSE06 with spin–orbit coupling, r²SCAN's mean masses were 8% off for the electrons of 12 semiconductors and 13% off for the holes of nine, which were mostly too light."}, "notes": ["A carrier's mass is the harmonic mean over directions.", "The distance to the next band is the least at one k-point, among the states within 0.1 eV of the edge.", "Coordinates of k are in the reciprocal axes of the conventional cell.", "The remaining notes are on the crystal's structure and ground state.", "The gap in r²SCAN+rVV10 is typically 20 to 30% too narrow, by our tests."], "caution": "The crystal's structure or ground state is in some doubt; see the notes after the results.", "values": {"electron_mass_mₑ": 0.9, "electron_masses_by_direction_mₑ": {"along b": 0.52, "at 4° from c": 0.93, "at 4° from the normal to the bc plane": 3.2}, "electron_density_of_states_mass_mₑ": 1.3, "effective_density_of_conduction_states_at_300_K_per_cm3": 3.6e+19, "conduction_bottom_at": "Γ", "distance_to_the_next_conduction_band_eV": 0.25, "hole_mass_mₑ": 1.1, "hole_masses_by_direction_mₑ": {"along b": 0.42, "along a": 3.5, "normal to the ab plane": 37}, "hole_density_of_states_mass_mₑ": 2.4, "effective_density_of_valence_states_at_300_K_per_cm3": 9.2e+19, "valence_top_at": "zone-boundary point k = (1, 0, 0)", "distance_to_the_next_valence_band_eV": 0.36}, "structure": {"cell": {"a": 15.106, "b": 7.445, "c": 9.957, "beta": 122.65}, "sites": [["Cs", "4i", 0.0833, 0, 0.3486], ["Cs", "4i", 0.3375, 0, 0.2071], ["Sn", "4i", 0.339, 0, 0.7888], ["S", "4i", 0.1753, 0, 0.7605], ["S", "4i", 0.3744, 0, 0.5889], ["S", "8j", 0.0764, 0.243, 0.0248]], "relaxed_in": "r²SCAN+rVV10", "starting_structure": "a guess, made by putting other elements into another crystal's structure, and relaxing or resizing it with learned potentials"}, "ground_state": {"method": "r²SCAN+rVV10", "program": "dft", "energy_above_hull_meV_per_atom": 18, "magnetic_order": "none"}, "notes_on_the_results": {"notes": ["The remaining notes are on the crystal's structure and ground state.", "Learned potentials relaxed some other structures of this formula and put them higher, and DFT didn't calculate them, so one may still be lower."]}, "run_times": {"this_property": ["r²SCAN+rVV10 single point with band energies, 5 runs (14 atoms, 24 k-points): from 9 s (bands at 37 k-points) to 36 s (bands at 320 k-points) on 16 vCPUs, summing to 1.8 min.", "BoltzTraP2, band interpolation and Boltzmann transport (14 atoms, 5 bands, 432 irreducible k-points): 4 s on 4 vCPUs (AMD EPYC).", "Together these used 29 vCPU-minutes."]}}